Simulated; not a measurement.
{"formula": "TiPdCu", "space_group": "Pnma", "property": "plasma frequency and Fermi velocity", "method": {"name": "r²SCAN", "program": "The DFT code and BoltzTraP2 26.3.1", "known_error": "In our tests on 28 metals, its plasma frequencies missed the measured ones by 13% in the median and were mostly too high, most of all in the magnets Fe and FeSn, at 1.7 and 2.6 times the measured."}, "notes": ["BoltzTraP2 interpolated the bands from 212 irreducible k-points. The sums over the Fermi surface are at 300 K, without spin–orbit coupling. The plasma frequency is Drude's, unscreened. All electrons are taken to have one mean free path λ, which isn't calculated. Correlations that make electrons heavier are left out."], "caution": "The crystal's structure or ground state is in some doubt; see the notes after the results.", "structure": {"cell": {"a": 6.447, "b": 3.249, "c": 8.135}, "sites": [["Ti", "4c", 0.1235, 0.25, 0.2419], ["Pd", "4c", 0.1455, 0.25, 0.9113], ["Cu", "4c", 0.1073, 0.25, 0.5813]], "relaxed_in": "r²SCAN", "starting_structure": "a guess, made by putting other elements into another crystal's structure, and relaxing or resizing it with learned potentials"}, "values": {"plasma_frequency_eV": 3.41, "rms_fermi_velocity_1e5_m_per_s": 3.8, "resistivity_times_mean_free_path_1e-16_ohm_m2": 17.6, "lowest_plasma_frequency_eV": 3.03, "highest_plasma_frequency_eV": 3.97, "resistivity_times_mean_free_path_along_best_axis_1e-16_ohm_m2": 13.8, "resistivity_times_mean_free_path_along_worst_axis_1e-16_ohm_m2": 22.8}, "ground_state": {"method": "r²SCAN", "program": "dft", "energy_above_hull_meV_per_atom": 0, "magnetic_order": "none"}, "notes_on_the_results": {"notes": ["The plasma frequency is 3.97 eV along b, 3.16 along c and 3.03 along a, with a root mean square of 3.41. On their own k-mesh, these sums have 0.44 states per eV and atom at the Fermi level.", "The resistivity times λ is 13.8 × 10⁻¹⁶ Ω m² along b, 18.3 along a and 22.8 along c, with a harmonic mean of 17.6.", "The remaining notes are on the crystal's structure and ground state.", "Learned potentials relaxed some other structures of this formula and put them higher, and DFT didn't calculate them, so one may still be lower."]}, "run_times": {"this_property": ["r²SCAN single point with band energies, 3 runs (12 atoms, 270 k-points): from 12 s (bands at 84 k-points) to 17 s (bands at 212 k-points) on 16 vCPUs (AMD EPYC), summing to 45 s.", "BoltzTraP2, band interpolation and Boltzmann transport, 2 runs (12 atoms): 4 s (6 bands, 84 irreducible k-points) and 4 s (7 bands, 212 irreducible k-points) on 4 vCPUs (AMD EPYC).", "Together these used 13 vCPU-minutes."]}}